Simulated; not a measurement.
{"film": "amorphous InGaZnO₄ of low density (5.24 g/cm³)", "defect": "one F in place of an O", "series": "F atoms in place of O in amorphous InGaZnO₄ of low density (5.24 g/cm³), from site to site", "method": "Plane-wave PAW DFT in our DFT code, at the one k-point (¼, ¼, ¼) and at the film's own fixed lattice. r²SCAN found the structures, with the middle of a smooth cutoff at 330 eV in the searches and then at 540 eV. HSE06, DD-PBE0 and HISS are single points at those structures, at 510 eV. DD-PBE0 has 1/ε∞ = 0.307 of exact exchange, by the film's calculated ε∞, and HISS is a double range-separated hybrid. An even number of electrons was relaxed without spin, and then tested for a lower magnetic state in r²SCAN, but not in the hybrids. \"HSE06, relaxed\" is no single point, but has each structure converged again in HSE06. At each charge DFT relaxed starting structures about the site. Where a first round of those gave a form of the wanted sort, with an even number of electrons, a learned potential proposed more. The lowest form of that sort was taken, which needn't be the lowest in the cell. Where hops were searched, it then settled, step by step, into any lower minimum that it reaches with its charge kept, either over less than 0.2 eV or, if that minimum is no hop away, by a way no higher than its lowest hop. The film wasn't annealed about it. At +1 it's the ion F⁻ at the chosen O's site, or within 2.5 Å of it. At −1, r²SCAN searched for a form that traps two further electrons on metals, of which one lies within 4.2 Å of that site or of the ion. Where there is none, or the level (+1/−1) lies over the conduction edge, it's a shallow donor as far as this search shows, and any such trap is at most metastable. Its starts had the ion at or beside its site, so that form and level are for an ion that has had no time to diffuse away. Parting into a neutral vacancy and a distant ion is often lower, and is estimated apart, where both were calculated. That adds the vacancy's formation energy to that of the added ion that is its cell's lowest in r²SCAN, with no interaction or barrier. Charge 0 wasn't searched, since all three traps of one electron that we tested gave it to the band in a larger cell. A hop moves the defect by over 1.5 Å, or changes which anions are bonded to each other. It keeps its charge all the way, and in r²SCAN has a barrier back of at least 0.15 eV. Ways on which the charge leaves for a band weren't aimed at, and don't count. A move of under 2.5 Å counts only if the ion both loses a metal and gains one. Changing places with an O was hardly searched. A hop may only cross the void that it's in, and leaving that can take several times as much, so the lowest doesn't show how mobile it is. Its hops were aimed at places between the film's atoms. Most leave its own site vacant, though an O may move in. Those by way of a second vacancy, which may be far lower, weren't searched. A hop's barrier is r²SCAN's highest saddle over the start, with no zero-point energy or correction for images. Where it has several, those within 0.1 eV of that one were tested too, and some lower ones, as where its prefactor is large. Its rate adds the waiting time over any of them that lengthens the wait by a quarter or more in some method. An untested one may still be the slowest. A rate is along that one way, and counts no time in any minimum but the start. A hop's end may fall further. A single hop may be undone, so these aren't the activation energies of diffusion. Climbing-image nudged elastic bands (NEBs) ran towards the likeliest neighbouring minima. A saddle was sought at each hump, and any that converged was relaxed down both sides, until saddles, or NEBs with no hump, joined the two ends, or a few rounds had run. The lowest hops found are given, with each sort of end in turn. Rates are from harmonic transition-state theory with quantum modes and no thermal expansion, times Skodje and Truhlar's tunnelling factor for a parabolic barrier. A prefactor is one saddle's rate divided by exp(−barrier/kT), so it includes the zero-point energy, which the barrier leaves out. Every method's rate has r²SCAN's prefactor, in which any other mode within 15 cm⁻¹ of zero counts as 15. The modes are the whole cell's, at the lower cutoff. Structures and charges are r²SCAN's. A way that was still unjoined after a few rounds of NEBs was dropped, unless those put it under every joined hop, in which case more were run. In, Ga and Zn count as bonded to O, F or N within 2.65, 2.35 and 2.5 Å, and to Cl within 0.35 more. Two anions are bonded within 2.1 Å, or 2.3 with Cl. A metal's count of O leaves out an added O₂. Its bond to O is broken or made if it passes that length by 0.15 Å on both sides.", "film's_making": "The film is modelled by 8 cubic, periodic and stoichiometric cells of 168 atoms, with no surface and no hydrogen of their own. A learned potential cooled each from a melt, at 10 K/ps from 1,900 to 700 K, in a swollen box that it then released, which left it less dense, with wider voids. r²SCAN relaxed the cells to zero pressure, though a cube keeps a shear stress of about 1 GPa, and aged them: it put a vacancy (neutral, and +2) or a proton at each O, or a hydride beside each metal atom, relaxed, undid that and relaxed again, and kept any form that was over 0.04 eV lower with no O–O or metal–metal bond. A wider search can still find lower ones. A sputtered or ALD film isn't made so, and its structure may differ.", "known_errors": "At 14 sites of seven such defects in two compositions, r²SCAN's search was repeated with about twice the starts and paths. Two, of F and Cl in an O's place, found lower starts and hadn't ended. Of the others' 14 lowest barriers, eight stayed within 0.05 eV, and six fell, by 3 to 23%, so a lower hop is often missed. Converged again in cells four times as large, in r²SCAN at the lower cutoff, 13 barriers moved by 0.06 eV (root mean square; 4% of their mean), and one of them by about 20%. Another, which moves 26 atoms, didn't converge there. At the same structures, 94 r²SCAN barriers, none of them O₂'s, differed in VASP by 0.05 eV (root mean square; 4% of their mean), and the oxide ion's by 9%. Against the RPA at the same structures, 131 barriers of F, Cl, N₂ and the oxide ion differed by 8% in r²SCAN, 4% in HSE06, 5% in DD-PBE0 and 14% in HISS (root mean squares, over their mean of 1.3 eV). These defects' prefactors weren't tested, and nor was the harmonic approximation.", "lab_check": "We know of no measured barrier or rate that is surely this defect's, so these values are unchecked.", "cell": {"atoms": "In24 Ga24 Zn24 O96", "side_Å": 13.34, "film's_density_g/cm³": 5.24}, "site": "cell 8, site 75 (Ga2Zn), an O that was chosen at random, apart from its cell's others", "charges": [{"charge": "+1", "start": {"it_is": "a fluoride ion", "its_anions": [{"atom": "F", "its_metals_(and_how_many_O_each_has)": "Ga at 1.86 Å (3 O), Ga at 1.95 Å (3 O)", "Bader_charge_e": -0.78}]}, "search": "18 relaxations at neighbouring places, 11 NEBs and 11 saddles, some of which may be the same", "hops": [{"hop": "F moves to another place", "its_move_Å": 5.59, "its_metals": {"kept": "none", "lost": "Ga2", "gained": "InZn"}, "from_its_site_at_the_start_and_the_end_Å": [0.2, 5.6], "an_O_ends_within_1_Å_of_where_it_was": false, "saddles_on_the_way": 1, "film's_change": {"furthest_move": "F by 5.59 Å", "move_over_0.5_Å": "1 F, 1 O and 1 Ga", "bonds_made": "1 Ga–O"}, "saddle": {"its_unstable_mode_moves_most": "F", "its_anions": [{"atom": "F", "its_metals_(and_how_many_O_each_has)": "Ga at 1.88 Å (4 O)", "Bader_charge_e": -0.79}], "atoms_within_3.5_Å_of_the_moving_F_xyz": "F 0.00 0.00 0.00; Ga -1.83 0.19 0.40; O -1.02 0.93 2.07; Zn 0.64 1.87 1.54; O -2.30 -0.95 -1.04; Zn 2.18 -0.86 1.60; O 2.36 1.03 1.25; O -2.62 1.83 -0.11; O 2.50 -2.05 0.10; Ga -0.49 -0.41 3.25", "imaginary_wavenumber_cm⁻¹": 84}, "end": {"it_is": "a fluoride ion", "its_anions": [{"atom": "F", "its_metals_(and_how_many_O_each_has)": "Zn at 1.97 Å (4 O), In at 2.13 Å (4 O)", "Bader_charge_e": -0.78}]}, "end_over_the_start_eV": {"r²SCAN": 2.34, "HSE06": 2.54, "DD-PBE0": 2.58, "HISS": 2.69, "HSE06, relaxed": 2.55}, "barrier_eV": {"r²SCAN": 2.71, "HSE06": 2.91, "DD-PBE0": 3.0, "HISS": 3.19, "HSE06, relaxed": 2.92}, "barrier's_range_across_methods": {"eV": 0.48, "percent_of_their_mean": 16}, "repeats": [{"method": "Exact exchange with RPA correlation in our DFT code, on r²SCAN's orbitals, with a screening cutoff of 200 eV and at the same k-point and structures. The program warns of so coarse a mesh, but in one InGaZnO₄ cell a 2×2×2 one moved a level and two barriers of vacancies or H by under 0.01 eV (about 1% of a barrier).", "barrier_eV": 2.89}], "zero-point_change_eV": -0.05, "rates": {"100 °C": {"prefactor_THz": 52.0, "log10_of_the_rate_per_second": {"r²SCAN": -22.9, "HSE06": -25.6, "DD-PBE0": -26.8, "HISS": -29.4, "HSE06, relaxed": -25.7}, "range_in_decades": 6.4}, "250 °C": {"prefactor_THz": 45.0, "log10_of_the_rate_per_second": {"r²SCAN": -12.5, "HSE06": -14.4, "DD-PBE0": -15.2, "HISS": -17.1, "HSE06, relaxed": -14.5}, "range_in_decades": 4.6}, "400 °C": {"prefactor_THz": 42.0, "log10_of_the_rate_per_second": {"r²SCAN": -6.7, "HSE06": -8.2, "DD-PBE0": -8.8, "HISS": -10.3, "HSE06, relaxed": -8.2}, "range_in_decades": 3.6}}}], "barriers_of_the_other_hops_that_were_found,_in_r²SCAN_at_the_lower_cutoff_eV": [3.04, 3.04, 3.09, 3.25]}], "note_on_the_runs": "A run of rough relaxations has up to four, with the time of all and the steps of the longest.", "run_times": ["rough r²SCAN relaxations of a search, in our DFT code, 5 runs (168 atoms): 686 to 1,558 s each on 4 vCPUs (AMD EPYC, Intel Xeon).", "rough r²SCAN bands, with their saddles and descents, in our DFT code, 11 runs (168 atoms): 352 to 6,016 s each on 4 vCPUs (AMD EPYC, Intel Xeon).", "r²SCAN saddle search and single point, in our DFT code (168 atoms): 294 s on 8 vCPUs (AMD EPYC).", "single points in HSE06, DD-PBE0, HISS, with the search for lower states, in our DFT code, 2 runs (168 atoms): 54 s each on one H100.", "HSE06 saddle search and single point, in our DFT code (168 atoms): 34 s on one H100.", "r²SCAN relaxation and single point, in our DFT code (168 atoms): 448 s on 8 vCPUs (Intel Xeon).", "HSE06 relaxation and single point, in our DFT code (168 atoms): 25 s on one H100.", "the whole cell's rough r²SCAN force constants, by finite differences, in our DFT code, 2 runs (168 atoms): 227 to 272 s each on one H100.", "single point with r²SCAN, then the RPA, in our DFT code, 2 runs (168 atoms): 324 to 326 s each on one H100."]}